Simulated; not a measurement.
{"formula": "Ra3Ta2O8", "space_group": "R-3m", "property": "Bader charges", "method": {"name": "r²SCAN, with Bader's analysis of the density", "program": "our DFT code", "known_error": "In our tests on over 100 crystals, our DFT code's and VASP's mean charges of an element differed by 0.01 e in the median, and by about 0.3 e at most, in perchlorates, where our DFT code's match a calculation with all the electrons."}, "notes": ["A Bader charge is not an oxidation state: in a salt it's usually smaller, and in an alloy it also counts how the atoms share the space.", "Our own script averages the atoms' charges, and gives any maximum of the density on a bond between two like atoms of a non-metal or metalloid to those atoms.", "The values leave out spin–orbit coupling.", "The remaining notes are on the crystal's structure and ground state.", "Nearly all the compounds of Ra from which the hull is built are copies of like elements' compounds, so a missing competing phase is likelier than usual.", "In a wide-gap oxide of Ti, V, Nb, Ta, Mo or W, the gap in r²SCAN is typically 0 to 15% below the measured edge of absorption, by our tests."], "structure": {"cell": {"a": 6.17, "c": 21.941}, "sites": [["Ra", "3a", 0, 0, 0], ["Ra", "6c", 0, 0, 0.2007], ["Ta", "6c", 0, 0, 0.4062], ["O", "6c", 0, 0, 0.3223], ["O", "18h", 0.1637, 0.8363, 0.5656]], "relaxed_in": "r²SCAN", "starting_structure": "a guess, made by putting other elements into another crystal's structure, with its cell estimated from like compounds, by learned potentials and a fit to DFT's volumes"}, "values": {"mean_charges_e": {"Ra": 1.67, "Ta": 2.74, "O": -1.31}, "mean_basin_volumes_Å3": {"Ra": 27.3, "Ta": 11.7, "O": 17.0}}, "ground_state": {"method": "r²SCAN", "program": "our DFT code", "energy_above_hull_meV_per_atom": 22, "magnetic_order": "none"}, "run_times": {"this_property": ["Our DFT code, r²SCAN single point with Bader charges (13 atoms, 196 k-points): 40 s on 4 vCPUs (Intel Xeon)."]}}